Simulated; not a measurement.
{"formula": "Gd5Lu3O12", "space_group": "I2_12_12_1", "property": "band gap", "method": {"name": "HSE06, without phonons or spin–orbit coupling", "program": "dft"}, "notes": ["HSE06 with spin–orbit coupling isn't set up here for magnets.", "The remaining notes are on the crystal's structure and ground state.", "r²SCAN can choose the wrong magnetic order, or give one to a crystal that really has none."], "caution": "The crystal's structure or ground state is in some doubt; see the notes after the results.", "structure": {"cell": {"a": 10.626, "b": 10.629, "c": 10.655}, "sites": [["Gd", "4a", 0.0332, 0, 0.25], ["Gd", "4b", 0.25, 0.4687, 0], ["Gd", "4b", 0.25, 0.9666, 0], ["Gd", "4c", 0, 0.25, 0.0314], ["Gd", "4c", 0, 0.25, 0.5353], ["Lu", "4a", 0.5344, 0, 0.25], ["Lu", "8d", 0.2475, 0.2498, 0.7514], ["O", "8d", 0.1081, 0.3505, 0.876], ["O", "8d", 0.1137, 0.1558, 0.3782], ["O", "8d", 0.1181, 0.1088, 0.6575], ["O", "8d", 0.1226, 0.3877, 0.1541], ["O", "8d", 0.1534, 0.379, 0.6152], ["O", "8d", 0.155, 0.1223, 0.1116]], "relaxed_in": "r²SCAN", "starting_structure": "a guess, made by putting other elements into another crystal's structure, and relaxing or resizing it with learned potentials"}, "values": {"band_gap_eV": 5.04, "gap_type": "direct", "valence_top_at": "Γ", "conduction_bottom_at": "Γ", "least_direct_gap_eV": 5.04, "band_gap_with_spin_orbit_eV": null}, "ground_state": {"method": "r²SCAN", "program": "dft", "energy_above_hull_meV_per_atom": 9, "band_gap_eV": 3.78, "magnetic_order": "ferrimagnetic", "kind_of_order_is_decided_in_this_method": false}, "notes_on_the_results": {"notes": ["Both edges belong to the majority spin.", "The remaining notes are on the crystal's structure and ground state.", "The magnetic order is undecided, since the lowest states are too close to rank with confidence."], "on_the_method": {"known_error": "In our tests on crystals other than halides to which it gave 4 to 6 eV, HSE06 missed 14 measured band gaps by 0.4 eV on average, nearly always too narrow, and 28 edges of absorption by as much, either way."}}, "run_times": {"this_property": ["HSE06 single point with band energies (40 atoms, 2×2×2 k-mesh, bands at 1 k-point, spin-polarised): 93 s on 32 vCPUs (AMD EPYC)."]}}